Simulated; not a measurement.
{"material": "amorphous Si₆₄Y₃₀Ti₆ oxide", "family": "silicate, aluminate and oxynitride glasses", "design": {"Al": 0, "Mg": 0, "Sr": 0, "La": 0, "Y": 30, "Sc": 0, "Ta": 0, "Ti": 6, "nitrogen": 0}, "nominal_atomic_percent": {"Si": 22.46, "Y": 10.53, "Ti": 2.1, "O": 64.91}, "method": "One small cell of this glass, which a learned potential quenched from the melt. r²SCAN in the DFT code relaxed the atoms without spin, in a cell whose volume the potential had set, and HSE06 was run on the result. A gap lies between a cell's highest filled and lowest empty levels at Γ, so tail and defect states count. The formation energy is from the elements' crystals and O₂ and N₂ molecules, with no correction. The quench is many orders of magnitude faster than any real melt's, and the glass has no hydrogen or pores, so a deposited film may be denser or lighter. This composition may crystallise or unmix when it is really melted.", "check_against_measurements": "None of these values has been checked against measurements.", "atoms_in_the_cell": {"O": 52, "Si": 18, "Ti": 2, "Y": 8}, "shows_crystalline_order": false, "formation_energy_ev_per_atom": -3.166, "r2scan_gap_ev": 3.428, "hse06_gap_ev": 4.758, "relaxation": {"converged": true, "steps": 8, "energy_change_ev": -0.143, "largest_force_left_ev_per_angstrom": 0.055}, "structure_from_the_learned_potential": {"cubic_cell_side_angstrom": 10.409, "positions_angstrom": {"O": [[0.581, 2.98, 2.62], [4.041, 4.644, 0.008], [8.381, 5.259, 6.114], [5.968, 5.58, 8.17], [8.28, 4.503, 8.724], [2.469, 8.272, 7.229], [4.171, 2.159, 9.528], [2.263, 3.261, 8.164], [5.666, 10.378, 0.701], [6.354, 2.775, 4.017], [8.83, 4.393, 3.31], [3.485, 8.114, 4.789], [0.464, 4.468, 4.757], [0.988, 1.566, 0.596], [2.96, 0.882, 7.431], [0.032, 1.0, 7.024], [6.026, 8.698, 6.286], [8.011, 0.352, 6.141], [6.976, 5.74, 0.27], [2.611, 5.426, 3.59], [8.546, 2.83, 6.891], [2.29, 5.773, 8.813], [5.282, 8.187, 9.325], [9.91, 7.893, 10.33], [3.173, 0.224, 0.955], [0.179, 4.647, 7.546], [0.963, 7.46, 4.967], [0.016, 7.142, 2.429], [8.048, 9.509, 9.423], [5.752, 2.914, 1.112], [7.994, 8.091, 4.153], [5.589, 0.671, 5.357], [10.114, 8.793, 7.83], [4.598, 2.837, 6.916], [1.493, 10.065, 9.354], [2.456, 5.179, 6.293], [1.376, 4.342, 0.461], [3.109, 2.79, 1.537], [5.288, 6.02, 5.657], [6.652, 8.305, 2.051], [9.592, 2.068, 4.67], [6.029, 0.302, 7.957], [4.675, 0.756, 3.077], [2.6, 2.972, 4.785], [8.154, 7.066, 8.583], [1.126, 9.294, 1.452], [4.166, 8.634, 2.269], [1.706, 9.947, 5.533], [7.239, 0.203, 3.335], [5.593, 5.893, 2.748], [9.069, 9.398, 2.014], [2.833, 6.686, 0.838]], "Si": [[2.158, 4.503, 4.792], [6.089, 1.208, 3.849], [9.178, 1.5, 6.167], [4.324, 3.067, 0.454], [6.495, 10.234, 6.475], [3.567, 2.274, 8.031], [2.12, 8.358, 5.642], [9.033, 4.355, 7.295], [1.507, 2.937, 1.314], [1.671, 0.095, 0.463], [2.561, 5.37, 10.384], [9.09, 8.328, 8.99], [10.016, 3.403, 3.821], [1.771, 4.703, 7.689], [7.753, 9.106, 2.88], [4.458, 10.157, 1.764], [7.303, 5.755, 9.092], [10.166, 8.372, 1.422]], "Ti": [[1.135, 10.006, 7.584], [6.239, 9.732, 9.503]], "Y": [[4.573, 7.221, 7.344], [6.85, 4.292, 2.252], [2.274, 7.373, 2.868], [3.291, 1.099, 5.283], [5.62, 7.521, 4.186], [9.502, 6.455, 4.454], [6.135, 4.223, 6.234], [5.217, 6.998, 0.898]]}}, "structure_relaxed_by_dft": {"cubic_cell_side_angstrom": 10.409, "positions_angstrom": {"O": [[0.579, 3.006, 2.63], [4.027, 4.665, 0.017], [8.35, 5.241, 6.13], [5.936, 5.644, 8.191], [8.184, 4.455, 8.688], [2.469, 8.315, 7.226], [4.088, 2.163, 9.553], [2.217, 3.268, 8.149], [5.682, 10.386, 0.72], [6.399, 2.733, 3.945], [8.826, 4.401, 3.339], [3.506, 8.091, 4.797], [0.465, 4.472, 4.773], [1.004, 1.585, 0.605], [2.932, 0.88, 7.441], [0.071, 0.949, 6.991], [6.062, 8.727, 6.255], [8.025, 0.361, 6.142], [6.977, 5.717, 0.268], [2.632, 5.433, 3.603], [8.622, 2.809, 6.906], [2.264, 5.785, 8.819], [5.383, 8.217, 9.32], [9.926, 7.88, 10.325], [3.179, 0.216, 0.956], [0.146, 4.725, 7.575], [0.99, 7.465, 4.964], [0.026, 7.167, 2.442], [8.054, 9.478, 9.426], [5.747, 2.918, 1.064], [7.988, 8.026, 4.099], [5.589, 0.706, 5.373], [10.116, 8.786, 7.817], [4.572, 2.846, 6.962], [1.467, 10.079, 9.364], [2.441, 5.186, 6.295], [1.375, 4.345, 0.469], [3.112, 2.819, 1.573], [5.303, 6.031, 5.667], [6.634, 8.263, 2.011], [9.606, 2.06, 4.662], [6.033, 0.317, 7.961], [4.672, 0.704, 3.086], [2.613, 2.987, 4.774], [8.185, 7.031, 8.583], [1.11, 9.319, 1.464], [4.162, 8.607, 2.262], [1.723, 9.949, 5.502], [7.209, 0.114, 3.371], [5.6, 5.849, 2.73], [9.04, 9.393, 1.967], [2.818, 6.706, 0.822]], "Si": [[2.156, 4.515, 4.799], [6.088, 1.172, 3.843], [9.214, 1.486, 6.161], [4.303, 3.084, 0.467], [6.502, 10.268, 6.479], [3.516, 2.278, 8.046], [2.145, 8.372, 5.634], [9.024, 4.348, 7.304], [1.514, 2.951, 1.329], [1.666, 0.109, 0.473], [2.539, 5.381, 10.381], [9.101, 8.306, 8.988], [10.01, 3.413, 3.838], [1.748, 4.726, 7.689], [7.739, 9.056, 2.839], [4.466, 10.128, 1.757], [7.291, 5.755, 9.098], [10.165, 8.381, 1.419]], "Ti": [[1.164, 9.976, 7.583], [6.269, 9.769, 9.515]], "Y": [[4.645, 7.311, 7.329], [6.882, 4.267, 2.209], [2.255, 7.366, 2.869], [3.288, 1.119, 5.299], [5.611, 7.511, 4.139], [9.506, 6.462, 4.488], [6.123, 4.253, 6.324], [5.203, 6.946, 0.881]]}}, "run_times": ["a learned potential's quench at 7 K/ps in LAMMPS, 4 melts to a run, 4 runs (399 to 402 atoms): 3,586 to 3,681 s each on 4 vCPUs (AMD EPYC).", "a learned potential's quench of 6 small cells in LAMMPS (80 atoms): 283 s on 4 vCPUs (AMD EPYC).", "r²SCAN relaxation, 6 runs (80 to 82 atoms): 28 to 58 s each on 16 vCPUs (AMD EPYC, Intel Xeon).", "r²SCAN single point, 6 runs (80 to 82 atoms): 9 to 13 s each on 16 vCPUs (AMD EPYC, Intel Xeon).", "HSE06 single point, 6 runs (80 to 82 atoms): 14 to 27 s each on 16 vCPUs (AMD EPYC, Intel Xeon)."]}